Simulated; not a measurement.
{"subject": "Diffusion of C along the Σ11 (113)[1-10] symmetric tilt boundary of Ag (fcc)", "series": ["Solutes and the host's own atoms diffusing along the Σ11 (113)[1-10] symmetric tilt boundary of Ag (fcc), in which the moving element changes", "Diffusion of C along grain boundaries of Ag (fcc), in which the boundary changes", "Diffusion of C along the Σ11 (113)[1-10] symmetric tilt boundary of metals, in which the host changes"], "method": "Plane-wave PAW r²SCAN, at a cutoff of 420 eV, with no spin–orbit coupling, zero-point energy, tunnelling or entropy. The periodic cell has 110 sites and one defect, 8.7 Å from its images. Its size is fixed, as are the atoms at its second boundary, 13.8 Å away. The perfect crystal's cell has 108 sites, and meshes that are about as dense. A learned potential proposed the defect's forms and the hops between them, some of several atoms at once, within about 4.5 Å of the boundary. An optimiser of ours then relaxed on r²SCAN's forces the forms that might be lowest, and the forms and saddles of the lowest routes, aiming at 0.03 eV/Å, on 6 k-points and with a Gaussian smearing of 0.25 eV. Those runs had no spin. Hops in which atoms pass from site to site in a ring round the cell were left out. Each relaxed hop was traced from end to end, in steps that move no atom by more than about 1 Å, so a short one may have no points but its ends and its top. No frequencies were calculated. Each energy is a single point on 30 k-points, with a search for lower electronic states, extrapolated from a smearing of 0.15 eV. There the program solves a few k-points and interpolates to the rest, and the search's trials take a coarser mesh. The other methods are such single points on r²SCAN's deciding structures, on 30 k-points, scaled to their own volume of Ag: PBEsol (390 eV, lengths × 0.9869) and RPBE (390 eV, lengths × 1.0255). Lengths, charges and moments are r²SCAN's. A route is a chain of hops that carries C on without end, at least partly along the named direction, and its migration barrier is its highest point over that defect's lowest form. Each activation energy counts from the lowest state in its own cell, so where the boundary binds the mover it can have a higher one than the crystal and still carry more. An activation energy adds the cost of forming that defect from the lowest state of C in the same cell, with the host's atoms taken from or given to the perfect crystal. C was made to travel only as an interstitial.", "known_errors": "In random cases without a gap, a second search, twice as hard and on another potential, changed the easiest direction's value by 0.03 eV on average (2% of the mean value), and by over 0.1 eV in 4 of 32, and the other direction's by 0.02 eV on average (1% of the mean value), and by over 0.1 eV in 3 of 32. In tests, mostly of metals' grain boundaries, a new search in a cell of about twice the area changed the easiest direction's value by 0.15 eV on average (8% of the mean value), and by over 0.1 eV in 7 of 12, and the other direction's by 0.13 eV on average (6% of the mean value), and by over 0.1 eV in 3 of 11. One ordered boundary or interface at 0 K isn't a real one, which is more disordered and has many routes.", "lab_check": "This sort missed its lab check, of activation energies in metals. Differences between guests in one metal were off by 0.41 eV, or 148% of their measured size. Differences between metals' self-diffusion were off by 0.50 eV, or 54% of their measured size. Most guests' measurements are of the triple product, which includes segregation, and were compared with the route's top over the guest in the perfect crystal. The median of three of our higher-energy boundaries stood for a polycrystal. Each was taken in its easiest direction, though a real polycrystal needs the harder ones too.", "clean_boundary": {"method": "r²SCAN", "crystal": "fcc", "sigma": 11, "disorientation_deg": 50.48, "energy_J_m2": 0.181, "excess_volume_A": 0.16, "work_of_separation_J_m2": 1.95, "roomiest_hole_radius_A": 2.21, "roomiest_hole_radius_in_the_bulk_A": 2.05, "repeat_in_coincidence_cells": 1, "found_by": "A search of 4,305 trials on interatomic potentials, ranked by the learned PET-MAD, varied the grains' slide, the boundary's number of atoms and its repeat, at the crystal's composition. r²SCAN relaxed the lowest candidates, and this is the lowest of those that ended soundly, or the simplest that ties with it."}, "doubts": ["Some of these results are doubtful; see the notes after them."], "in_the_perfect_crystal": [{"defect": "C on a site", "searched": {"PET-MAD": {"starts": 5, "forms": 1}, "r²SCAN": {"forms": 1}}, "forms": [{"form": "A", "C": {"neighbours_A": {"Ag": [2.14, 2.14, 2.14, 2.14, 2.23]}, "next_atom_beyond_those_A": 3.48, "Voronoi_volume_A3": 14.0, "from_the_nearest_Ag_site_A": 1.94, "Bader_charge_e": -0.68}, "over_the_lowest_form_eV": {"r²SCAN": 0.0}}], "lowest_form_over_the_lowest_state_of_C_here_eV": {"r²SCAN": 0.81, "PBEsol": 0.91, "RPBE": 0.65}}, {"defect": "C as an interstitial", "searched": {"PET-MAD": {"starts": 23, "forms": 2, "paths": 8}, "r²SCAN": {"forms": 2, "paths": 1, "further_tops_looked_at": 2}}, "forms": [{"form": "A", "C": {"neighbours_A": {"Ag": [2.17, 2.17, 2.18, 2.18, 2.18, 2.18]}, "next_atom_beyond_those_A": 3.58, "Voronoi_volume_A3": 10.3, "Bader_charge_e": -0.75}, "over_the_lowest_form_eV": {"r²SCAN": 0.0}}, {"form": "B", "C": {"neighbours_A": {"Ag": [2.04, 2.05, 2.06, 2.06]}, "next_atom_beyond_those_A": 3.36, "Voronoi_volume_A3": 12.8, "Bader_charge_e": -0.62}, "over_the_lowest_form_eV": {"r²SCAN": 0.84}}], "lowest_form_over_the_lowest_state_of_C_here_eV": {"r²SCAN": 0.0, "PBEsol": 0.0, "RPBE": 0.0}, "main_hops": [{"hop": 1, "between_forms": ["A", "B"], "atoms_that_move_A": [["C", 1.74]], "C_at_the_top": {"neighbours_A": {"Ag": [2.04, 2.05, 2.06, 2.06]}, "next_atom_beyond_those_A": 3.36, "Voronoi_volume_A3": 12.8, "Bader_charge_e": -0.62}, "top": "Its higher end, as no barrier was found between the two.", "top_over_its_two_ends_eV": {"r²SCAN": [0.85, 0.01]}, "top_over_the_lowest_form_eV": {"r²SCAN": 0.85}}], "lowest_route_in_any_direction": {"hops_in_a_repeat": 2, "repeat_A": 2.9, "highest_hop": 1, "migration_barrier_eV": {"r²SCAN": 0.85, "PBEsol": 0.94, "RPBE": 0.71}}}], "at_the_boundary": [{"defect": "C on a site", "searched": {"PET-MAD": {"starts": 20, "forms": 4}, "r²SCAN": {"forms": 2}}, "forms": [{"form": "A", "C": {"height_A": 0.01, "neighbours_A": {"Ag": [2.24, 2.24, 2.26, 2.26, 2.26, 2.26]}, "next_atom_beyond_those_A": 2.82, "Voronoi_volume_A3": 11.8, "from_the_nearest_Ag_site_A": 2.18, "Bader_charge_e": -0.76}, "over_the_lowest_form_eV": {"r²SCAN": 0.0}}, {"form": "B", "C": {"height_A": 0.01, "neighbours_A": {"Ag": [2.25, 2.25, 2.25, 2.25, 2.29, 2.29, 2.87, 2.88]}, "next_atom_beyond_those_A": 4.06, "Voronoi_volume_A3": 11.5, "from_the_nearest_Ag_site_A": 2.18, "Bader_charge_e": -0.78}, "over_the_lowest_form_eV": {"r²SCAN": 0.05}}], "lowest_form_over_the_lowest_state_of_C_here_eV": {"r²SCAN": 0.69, "PBEsol": 0.82, "RPBE": 0.5}}, {"defect": "C as an interstitial", "searched": {"PET-MAD": {"starts": 53, "forms": 6, "paths": 46}, "r²SCAN": {"forms": 3, "paths": 4, "further_tops_looked_at": 4}}, "forms": [{"form": "A", "C": {"height_A": 0.01, "neighbours_A": {"Ag": [2.26, 2.26, 2.27, 2.27, 2.27, 2.28]}, "next_atom_beyond_those_A": 2.85, "Voronoi_volume_A3": 11.2, "Bader_charge_e": -0.77}, "over_the_lowest_form_eV": {"r²SCAN": 0.0}}, {"form": "B", "C": {"height_A": 1.81, "neighbours_A": {"Ag": [2.17, 2.17, 2.18, 2.18, 2.18, 2.25]}, "next_atom_beyond_those_A": 3.55, "Voronoi_volume_A3": 10.5, "Bader_charge_e": -0.74}, "over_the_lowest_form_eV": {"r²SCAN": 0.35}}, {"form": "C", "C": {"height_A": 0.47, "neighbours_A": {"Ag": [2.08, 2.08, 2.09, 2.25, 2.25]}, "next_atom_beyond_those_A": 3.25, "Voronoi_volume_A3": 12.1, "Bader_charge_e": -0.67}, "over_the_lowest_form_eV": {"r²SCAN": 0.76}}], "lowest_form_over_the_lowest_state_of_C_here_eV": {"r²SCAN": 0.0, "PBEsol": 0.0, "RPBE": 0.0}, "main_hops": [{"hop": 1, "between_forms": ["B", "C"], "atoms_that_move_A": [["C", 2.0]], "C_at_the_top": {"height_A": 0.47, "neighbours_A": {"Ag": [2.08, 2.08, 2.08, 2.25, 2.25]}, "next_atom_beyond_those_A": 3.25, "Voronoi_volume_A3": 12.1, "Bader_charge_e": -0.67}, "top": "Its higher end, as no barrier was found between the two.", "top_over_its_two_ends_eV": {"r²SCAN": [0.41, 0.0]}, "top_over_the_lowest_form_eV": {"r²SCAN": 0.76}}, {"hop": 2, "between_forms": ["B", "B"], "atoms_that_move_A": [["C", 2.9]], "C_at_the_top": {"height_A": 0.64, "neighbours_A": {"Ag": [2.07, 2.08, 2.17, 2.23, 2.3]}, "next_atom_beyond_those_A": 2.78, "Voronoi_volume_A3": 11.6, "Bader_charge_e": -0.7}, "top_over_its_two_ends_eV": {"r²SCAN": [0.42, 0.42]}, "top_over_the_lowest_form_eV": {"r²SCAN": 0.77}}, {"hop": 3, "between_forms": ["A", "C"], "atoms_that_move_A": [["C", 2.88]], "C_at_the_top": {"height_A": 0.5, "neighbours_A": {"Ag": [2.06, 2.07, 2.21, 2.22]}, "next_atom_beyond_those_A": 2.63, "Voronoi_volume_A3": 12.0, "Bader_charge_e": -0.7}, "top_over_its_two_ends_eV": {"r²SCAN": [0.87, 0.11]}, "top_over_the_lowest_form_eV": {"r²SCAN": 0.87}}, {"hop": 4, "between_forms": ["A", "B"], "atoms_that_move_A": [["C", 3.45]], "C_at_the_top": {"height_A": 1.18, "neighbours_A": {"Ag": [2.04, 2.04, 2.31, 2.31, 2.44, 2.52]}, "next_atom_beyond_those_A": 3.25, "Voronoi_volume_A3": 11.8, "Bader_charge_e": -0.72}, "top_over_its_two_ends_eV": {"r²SCAN": [0.95, 0.6]}, "top_over_the_lowest_form_eV": {"r²SCAN": 0.95}}], "lowest_route_along_[1-10]": {"hops_in_a_repeat": 1, "repeat_A": {"[1-10]": 2.9, "[33-2]": 0.0}, "highest_hop": 2, "migration_barrier_eV": {"r²SCAN": 0.77, "PBEsol": 0.87, "RPBE": 0.6}}, "lowest_route_along_[33-2]": {"hops_in_a_repeat": 3, "repeat_A": {"[1-10]": 4.35, "[33-2]": 4.81}, "highest_hop": 4, "migration_barrier_eV": {"r²SCAN": 0.95, "PBEsol": 1.07, "RPBE": 0.78}}}], "result": {"in the perfect crystal": {"carried_in_r²SCAN_by": "C as an interstitial", "activation_energy_eV": {"r²SCAN": 0.85, "PBEsol": 0.94, "RPBE": 0.71}}, "along [1-10]": {"carried_in_r²SCAN_by": "C as an interstitial", "activation_energy_eV": {"r²SCAN": 0.77, "PBEsol": 0.87, "RPBE": 0.6}}, "along [33-2]": {"carried_in_r²SCAN_by": "C as an interstitial", "activation_energy_eV": {"r²SCAN": 0.95, "PBEsol": 1.07, "RPBE": 0.78}}, "segregation_energy_eV_negative_if_bound": {"r²SCAN": -0.31, "PBEsol": -0.4, "RPBE": -0.18}, "easiest_top_over_the_lowest_state_in_the_perfect_crystal_eV": {"r²SCAN": 0.45, "PBEsol": 0.46, "RPBE": 0.42}, "easiest_direction_less_the_perfect_crystal_eV": {"r²SCAN": -0.08, "PBEsol": -0.07, "RPBE": -0.11}, "agreement": "The methods agree on the sign. In r²SCAN, PBEsol and RPBE the activation energy is lower along the boundary. They span 0.04 eV, or 36% of the largest.", "with_the_segregation_energy_counted": {"about": "That difference plus the segregation energy is the change in the activation energy of the flux of C, while it's dilute and in equilibrium with the perfect crystal. A strongly bound one soon fills its sites, and then gains less.", "easiest_direction_less_the_perfect_crystal_eV": {"r²SCAN": -0.39, "PBEsol": -0.48, "RPBE": -0.29}, "agreement": "The methods agree on the sign. In r²SCAN, PBEsol and RPBE that flux has a lower activation energy along the boundary. They span 0.19 eV, or 40% of the largest."}, "log10_rates": {"about": "The common logarithm of (kT/h) exp(−E/kT), per second, with that activation energy as E. The prefactor is assumed, and entropies and correlation are left out, so it may be off by a few powers of ten.", "at_100_C": {"easiest direction": {"r²SCAN": 2.5, "PBEsol": 1.1, "RPBE": 4.8, "spread": 3.7}, "perfect crystal": {"r²SCAN": 1.4, "PBEsol": 0.2, "RPBE": 3.3, "spread": 3.1}}, "at_400_C": {"easiest direction": {"r²SCAN": 7.4, "PBEsol": 6.6, "RPBE": 8.7, "spread": 2.1}, "perfect crystal": {"r²SCAN": 6.8, "PBEsol": 6.1, "RPBE": 7.8, "spread": 1.7}}}}, "structures": {"of": "C as an interstitial, at the boundary, relaxed in r²SCAN", "cell_A": [[7.2568, 4.8136, 0.0], [-7.2568, 4.8136, 0.0], [0.0, 0.0, 27.5464]], "boundary_at_z_A": 13.77, "symbols": "Ag Ag Ag Ag Ag Ag Ag Ag Ag Ag Ag Ag Ag Ag Ag Ag Ag Ag Ag Ag Ag Ag Ag Ag Ag Ag Ag Ag Ag Ag Ag Ag Ag Ag Ag Ag Ag Ag Ag Ag Ag Ag Ag Ag Ag Ag Ag Ag Ag Ag Ag Ag Ag Ag Ag Ag Ag Ag Ag Ag Ag Ag Ag Ag Ag Ag Ag Ag Ag Ag Ag Ag Ag Ag Ag Ag Ag Ag Ag Ag Ag Ag Ag Ag Ag Ag Ag Ag Ag Ag Ag Ag Ag Ag Ag Ag Ag Ag Ag Ag Ag Ag Ag Ag Ag Ag Ag Ag Ag Ag C", "lowest_form_A": [[-0.73, 7.23, 0.0], [-2.18, 5.03, 1.37], [-2.18, 5.03, 26.18], [2.18, 7.23, 0.0], [0.73, 5.03, 1.37], [0.73, 5.03, 26.18], [3.63, 2.42, 0.0], [2.18, 0.22, 1.37], [2.18, 0.22, 26.18], [5.08, 7.23, 0.0], [3.63, 5.03, 1.37], [3.63, 5.03, 26.18], [7.98, 7.23, 0.0], [6.53, 5.03, 1.37], [6.53, 5.03, 26.18], [-2.18, 7.65, 2.52], [-3.63, 5.47, 3.81], [-0.73, 8.09, 5.01], [-2.18, 5.91, 6.27], [-2.18, 8.53, 7.48], [-3.62, 6.35, 8.74], [-0.73, 8.97, 9.94], [-2.16, 6.8, 11.22], [-2.19, 9.4, 12.4], [-3.59, 7.26, 13.77], [-2.18, 9.4, 15.15], [-2.16, 6.79, 16.32], [-0.73, 8.97, 17.61], [-3.62, 6.35, 18.81], [-2.18, 8.53, 20.07], [-2.18, 5.91, 21.28], [-0.72, 8.09, 22.54], [-3.63, 5.47, 23.74], [-2.18, 7.65, 25.03], [0.72, 7.65, 2.52], [-0.73, 5.47, 3.81], [2.18, 8.09, 5.01], [0.73, 5.91, 6.27], [0.72, 8.54, 7.48], [-0.72, 6.35, 8.73], [2.18, 8.97, 9.94], [0.73, 6.78, 11.23], [0.69, 9.39, 12.37], [-0.72, 7.19, 13.78], [0.69, 9.38, 15.18], [0.73, 6.78, 16.32], [2.18, 8.96, 17.62], [-0.72, 6.35, 18.82], [0.72, 8.53, 20.07], [0.73, 5.9, 21.28], [2.18, 8.09, 22.54], [-0.72, 5.47, 23.74], [0.72, 7.65, 25.03], [2.18, 2.84, 2.52], [0.73, 0.66, 3.81], [3.63, 3.28, 5.01], [2.18, 1.1, 6.27], [2.18, 3.72, 7.47], [0.72, 1.54, 8.74], [3.63, 4.16, 9.94], [2.18, 2.0, 11.21], [2.18, 4.6, 12.39], [0.69, 2.44, 13.77], [2.18, 4.6, 15.16], [2.18, 1.99, 16.34], [3.63, 4.15, 17.61], [0.72, 1.54, 18.81], [2.18, 3.72, 20.08], [2.18, 1.1, 21.28], [3.63, 3.27, 22.54], [0.73, 0.65, 23.74], [2.18, 2.84, 25.03], [3.63, 7.65, 2.52], [2.18, 5.47, 3.81], [5.08, 8.09, 5.01], [3.63, 5.91, 6.27], [3.63, 8.54, 7.48], [2.18, 6.35, 8.74], [5.08, 8.98, 9.94], [3.63, 6.79, 11.23], [3.66, 9.39, 12.37], [2.18, 7.14, 13.78], [3.67, 9.38, 15.19], [3.63, 6.78, 16.32], [5.08, 8.97, 17.61], [2.18, 6.35, 18.81], [3.63, 8.53, 20.07], [3.63, 5.9, 21.28], [5.08, 8.09, 22.54], [2.18, 5.47, 23.74], [3.63, 7.65, 25.03], [6.53, 7.65, 2.52], [5.08, 5.47, 3.81], [7.98, 8.09, 5.01], [6.53, 5.91, 6.27], [6.53, 8.53, 7.48], [5.08, 6.35, 8.73], [7.98, 8.97, 9.94], [6.51, 6.8, 11.22], [6.54, 9.4, 12.4], [5.08, 7.19, 13.78], [6.54, 9.4, 15.15], [6.52, 6.8, 16.32], [7.98, 8.97, 17.61], [5.08, 6.35, 18.82], [6.53, 8.53, 20.07], [6.53, 5.91, 21.28], [7.98, 8.09, 22.54], [5.08, 5.47, 23.74], [6.53, 7.65, 25.03], [2.18, 0.74, 13.78]], "top_of_the_easiest_route_A": [[-0.73, 7.23, 0.0], [-2.18, 5.03, 1.37], [-2.18, 5.03, 26.18], [2.18, 7.23, 0.0], [0.73, 5.03, 1.37], [0.73, 5.03, 26.18], [3.63, 2.42, 0.0], [2.18, 0.22, 1.37], [2.18, 0.22, 26.18], [5.08, 7.23, 0.0], [3.63, 5.03, 1.37], [3.63, 5.03, 26.18], [7.98, 7.23, 0.0], [6.53, 5.03, 1.37], [6.53, 5.03, 26.18], [-2.2, 7.64, 2.51], [-3.67, 5.44, 3.81], [-0.79, 8.06, 5.0], [-2.26, 5.86, 6.26], [-2.28, 8.47, 7.46], [-3.74, 6.28, 8.72], [-0.86, 8.89, 9.92], [-2.3, 6.64, 11.21], [-2.36, 9.23, 12.33], [-3.65, 7.11, 13.76], [-1.97, 9.39, 15.14], [-2.09, 6.87, 16.36], [-0.6, 9.08, 17.62], [-3.52, 6.42, 18.84], [-2.07, 8.59, 20.09], [-2.1, 5.95, 21.3], [-0.66, 8.12, 22.55], [-3.59, 5.49, 23.74], [-2.15, 7.66, 25.04], [0.7, 7.64, 2.51], [-0.77, 5.44, 3.8], [2.12, 8.05, 5.01], [0.64, 5.86, 6.25], [0.62, 8.48, 7.47], [-0.84, 6.28, 8.72], [2.03, 8.9, 9.92], [0.55, 6.69, 11.22], [0.54, 9.34, 12.38], [-0.84, 7.21, 13.74], [0.96, 9.45, 15.13], [0.9, 6.97, 16.44], [2.35, 9.07, 17.63], [-0.61, 6.42, 18.83], [0.83, 8.6, 20.08], [0.81, 5.95, 21.3], [2.24, 8.12, 22.55], [-0.68, 5.49, 23.74], [0.75, 7.66, 25.03], [2.15, 2.82, 2.52], [0.68, 0.63, 3.81], [3.56, 3.24, 5.0], [2.09, 1.05, 6.27], [2.07, 3.66, 7.47], [0.61, 1.48, 8.74], [3.49, 4.07, 9.9], [2.07, 1.91, 11.21], [2.04, 4.54, 12.4], [0.8, 2.31, 13.72], [2.44, 4.62, 15.14], [2.31, 2.01, 16.32], [3.76, 4.22, 17.64], [0.83, 1.61, 18.81], [2.28, 3.77, 20.1], [2.25, 1.14, 21.29], [3.69, 3.3, 22.56], [0.77, 0.68, 23.74], [2.2, 2.84, 25.04], [3.6, 7.64, 2.52], [2.13, 5.45, 3.81], [5.02, 8.05, 5.01], [3.55, 5.86, 6.26], [3.53, 8.48, 7.48], [2.04, 6.28, 8.7], [4.95, 8.88, 9.97], [3.43, 6.69, 11.13], [3.39, 9.3, 12.4], [1.94, 7.13, 13.77], [3.89, 9.37, 15.13], [3.74, 6.82, 16.37], [5.23, 9.05, 17.64], [2.3, 6.42, 18.86], [3.74, 8.59, 20.09], [3.72, 5.95, 21.3], [5.14, 8.12, 22.56], [2.22, 5.49, 23.74], [3.66, 7.66, 25.04], [6.5, 7.64, 2.52], [5.04, 5.45, 3.81], [7.92, 8.05, 5.0], [6.45, 5.87, 6.27], [6.43, 8.48, 7.49], [4.96, 6.29, 8.72], [7.83, 8.9, 9.99], [6.38, 6.7, 11.22], [6.31, 9.29, 12.52], [4.64, 6.87, 13.61], [6.88, 9.74, 15.28], [6.64, 6.86, 16.29], [8.16, 9.04, 17.65], [5.2, 6.42, 18.82], [6.64, 8.59, 20.09], [6.62, 5.96, 21.3], [8.04, 8.12, 22.56], [5.12, 5.49, 23.74], [6.56, 7.66, 25.04], [-1.06, 3.17, 14.41]]}, "notes_on_the_results": {"doubts": ["For C as an interstitial, at the boundary: at its highest point along [1-10] the two sides have sheared by 0.4 Å, which one defect couldn't do to a wide boundary, so that barrier may depend on the cell's width."]}, "run_times": ["search for forms and paths on the learned potential PET-MAD, 11 runs (108 to 111 atoms): 1 to 394 s each on 8 vCPUs (AMD EPYC, Intel Xeon).", "search for forms and paths on the learned potential PET-MAD (111 atoms): 831 s on 16 vCPUs (Intel Xeon).", "force constants on the learned potential PET-MAD, from which DFT's optimiser starts, 5 runs (110 to 111 atoms): 36 to 90 s each on 8 vCPUs (AMD EPYC).", "r²SCAN relaxations of forms, paths and saddles in the DFT code, 6 runs (110 to 111 atoms): 15 to 85 s each on one H100.", "r²SCAN single point, with a search for lower electronic states, in the DFT code, 11 runs (108 to 111 atoms): 33 to 56 s each on one H100.", "PBEsol stresses of the perfect crystal, for its lattice, in the DFT code (1 atoms): 7 s on 16 vCPUs (AMD EPYC).", "PBEsol single point, with a search for lower electronic states, in the DFT code, 5 runs (110 to 111 atoms): 19 to 32 s each on one H100.", "RPBE stresses of the perfect crystal, for its lattice, in the DFT code (1 atoms): 5 s on 16 vCPUs (AMD EPYC).", "RPBE single point, with a search for lower electronic states, in the DFT code, 6 runs (108 to 111 atoms): 16 to 29 s each on one H100.", "PBEsol single point, with a search for lower electronic states, in the DFT code, 3 runs (109 to 110 atoms): 83 to 284 s each on 16 vCPUs (AMD EPYC).", "RPBE single point, with a search for lower electronic states, in the DFT code, 3 runs (109 to 110 atoms): 89 to 289 s each on 16 vCPUs (AMD EPYC, Intel Xeon).", "r²SCAN relaxations of forms, paths and saddles in the DFT code, 4 runs (108 to 109 atoms): 162 to 379 s each on 8 vCPUs (AMD EPYC).", "PBEsol single point, with a search for lower electronic states, in the DFT code, 2 runs (108 atoms): 23 to 29 s each on one H200.", "RPBE single point, with a search for lower electronic states, in the DFT code (108 atoms): 17 s on one H200.", "r²SCAN single point, with a search for lower electronic states, in the DFT code, 3 runs (109 atoms): 35 to 37 s each on one H200.", "r²SCAN single point, with a search for lower electronic states, in the DFT code (108 atoms): 186 s on 16 vCPUs (AMD EPYC)."]}